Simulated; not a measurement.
{"material": "P-6m2 ZrTe(11-20) on R-3m AgInO₂(11-20)", "family": "metals on semiconductors and insulators", "design": {"substrate": "AgInO2", "film": "ZrTe", "fit": 1}, "method": "One abrupt interface between two stoichiometric slabs in vacuum, at 0 K, with the film strained to the substrate. Indices are on the axes of each space group's standard setting. Each crystal was relaxed beforehand in r²SCAN+rVV10 in VASP. The learned potential PET-MAD ranked its faces and endings, and with D3 chose the arrangement, and but for magnetic metals and some other magnets set the film's thinning and inner displacements and each slab's far face, which DFT holds as they are. r²SCAN+rVV10 in our DFT code (PAW, 480 eV, dipole correction) relaxed up to 6 Å on each side of the interface, and the same atoms of each slab alone, for up to three pairs of endings. The values are those of the pair with the highest work of separation less the cost of its two cuts, which is the potential's less what the bare slabs gain in DFT. Band edges are those of the unstrained bulk crystals in HSE06, plus any spin–orbit shift from r²SCAN in VASP, lined up by the atoms' potentials in each slab's middle, and followed to the interface along any field there.", "check_against_measurements": {"summary": "The barriers were compared with published measurements on 249 pairs, whatever face was measured and with a pair's two barriers related by its measured gap, and were 0.45 eV off for electrons and 0.53 for holes (root mean square), with the largest misses on wide gaps. Their differences between two substrates under one metal beat predicting none, though for electrons only narrowly without the gaps of over 5 eV, but those between two metals on one substrate didn't: they were 0.44 eV off against 0.38, though 70% of those measured at 0.2 eV or more had the right sign. The works were compared with those of 62 pairs, mostly from liquid drops on ceramics or glass and then raised by 28% (the median by which the solid metals' calculated surface energies exceed their liquids' measured surface tensions), and were 0.76 J/m² too high on average, most of all on nitrides, SiC and diamond, and their differences were worse than predicting none (1.04 against 0.54 J/m²). The dipole is unchecked. Where two metals' barriers were calculated to differ by 0.65 eV or more, the measured difference was typically a third of that, so a ranking of metals is the calculation's, and may not hold in real contacts. The 25 electron barriers that were calculated at 0.6 eV or less, with 1.5 eV or more for holes, were 0.5 eV too low on average. About a fifth of the library was added after this comparison: most of its magnets, ordered alloys and semimetals, every crystal of over 24 atoms, and those with Pr, Nd or a noble gas. Eleven electron barriers with those metals, seven of them Cr's, were then 0.77 eV off, or 0.43 without Cr on BN, which was 2.2 eV too low. Three more were stopped unfinished.", "properties": {"electron barrier": {"bar": "missed, with an error in a change of substrate of 0.63 eV, against a bar of 0.40 and 1.31 for predicting no change", "least_change_taken_as_resolved": "0.65 eV"}, "hole barrier": {"bar": "missed, with an error in a change of substrate of 0.80 eV, against a bar of 0.40 and 1.71 for predicting no change", "least_change_taken_as_resolved": "0.8 eV"}}, "failed": {"a barrier's change between two metals on one substrate": "an error of 0.44 eV, against a bar of 0.40 and 0.38 for predicting no change", "work of separation": "an error in a change of 1.04 J/m², against a bar of 0.45 and 0.54 for predicting no change"}}, "known_limit": "Against measurements of liquid metals on crystals with a gap, this method's works of separation did worse than predicting no change. They are those of ideal, clean faces, and can be many times the measured ones, above all on diamond, SiC and nitrides. Our DFT code often warns that a k-mesh, which is shifted off Γ, lacks the crystal's symmetry. For 107 bulk crystals with that warning, the HSE06 gaps were within 0.1 eV of VASP's. Its effect on the slabs is untested.", "warnings": ["Nothing tests how far the two crystals would react in time, or whether this interface could be grown. Other faces, endings or oxygen contents can give very different values."], "caution": "Some of these results are doubtful; see the notes after them.", "substrate": {"formula": "AgInO2", "space_group": "R-3m", "lattice_lengths_A": [3.275, 3.275, 18.912], "face": "(11-20)", "cells_in_the_ending": 1, "outer_planes_before_relaxing": "AgInO₂, AgInO₂ at 1.6 Å", "on_the_relaxed_bare_face": "each element's outermost atom lies at a depth of 0.0 Å for O, 0.1 Å for In and 0.2 Å for Ag", "hse06_gap_eV": 1.62, "r2scan_rvv10_gap_without_spin_orbit_coupling_eV": 0.7, "spin_orbit_coupling_included": true, "bare_ionisation_energy_eV": 5.86, "bare_electron_affinity_eV": 4.25}, "film": {"formula": "ZrTe", "space_group": "P-6m2", "lattice_lengths_A": [3.785, 3.785, 3.873], "face": "(11-20)", "cells_in_the_ending": 1, "outer_planes_before_relaxing": "ZrTe, ZrTe at 1.9 Å", "on_the_relaxed_bare_face": "each element's outermost atom lies at a depth of 0.0 Å for Te and 0.8 Å for Zr", "note": "The lattice lengths are the unstrained crystal's, and the bare levels the strained film's.", "bare_work_function_eV": 3.71}, "fit": "3 cells of ZrTe(11-20) on 2 of AgInO₂(11-20), with [1-101] along [2-201], in 71.5 Å² and 154 atoms; the film is strained by −2.4% and −3.9% in the plane and +3.3% along its normal", "values": {"electron_barrier_eV": -0.1, "hole_barrier_eV": 1.72, "work_of_separation_J_per_m2": 2.36, "shortest_distance_across_A": 1.88, "interface_dipole_eV": -0.44}, "standard_errors": {"electron_barrier_eV": 0.2, "hole_barrier_eV": 0.2, "interface_dipole_eV": 0.2}, "definitions": {"electron_barrier_eV": "The substrate's conduction edge less the Fermi level.", "hole_barrier_eV": "The Fermi level less the substrate's valence edge.", "work_of_separation_J_per_m2": "The energy to part the interface into two relaxed slabs, with the film still strained.", "shortest_distance_across_A": "The shortest distance between an atom of the substrate and one of the film.", "interface_dipole_eV": "How far joining raises the film's levels against the substrate's, from where a common vacuum level puts them.", "standard_errors": "Rough allowances for tied endings, a field in a slab, charge in r²SCAN's bands or a semimetal's gap on the k-mesh. They aren't statistical, and leave out the method's own error."}, "search": ["the learned potential PET-MAD, with D3's dispersion, relaxed 32 placings, and has a work of separation of 2.39 J/m² for this one", "AgInO₂ ends, before relaxing and in one cell of its face, in AgInO₂, AgInO₂ at 1.6 Å", "ZrTe ends, before relaxing and in one cell of its face, in ZrTe, ZrTe at 1.9 Å"], "other_endings": [], "bonding": "shortest distance across 1.88 Å (Zr–O, the film's atom first); contacts within 1.17 times their covalent radii and 0.7 Å of both atoms' shortest: Zr–O 7.0 per nm² at 1.88–2.00 Å, Te–Ag 4.2 per nm² at 3.04–3.24 Å", "structure": {"cell_A": [[-3.782, 6.304, 0.0], [-7.564, -6.304, 0.0], [0.0, 0.0, 50.4]], "symbols": "Ag In O O Ag In O O Ag In O O Ag In O O Ag In O O Ag In O O Ag In O O Ag In O O Ag In O O Ag In O O Ag In O O Ag In O O Ag In O O Ag In O O Ag In O O Ag In O O Ag In O O Ag In O O Ag In O O Ag In O O Ag In O O Ag In O O Ag In O O Ag In O O Ag In O O Ag In O O Ag In O O Ag In O O Zr Te Zr Te Zr Te Zr Te Zr Te Zr Te Zr Te Zr Te Zr Te Zr Te Zr Te Zr Te Zr Te Zr Te Zr Te Zr Te Zr Te Zr Te Zr Te Zr Te Zr Te", "substrate_atoms": 112, "positions_from_the_learned_potential_A": [[-8.51, -0.01, 7.48], [-6.62, -3.17, 7.42], [-8.33, -2.1, 7.28], [-3.02, 2.08, 7.29], [-5.67, -0.01, 9.08], [-1.89, 3.15, 8.82], [-3.73, 4.24, 8.96], [-7.61, -4.26, 8.97], [-8.51, -0.0, 10.57], [-6.62, -3.16, 10.57], [-8.51, -2.09, 10.54], [-2.84, 2.08, 10.54], [-5.67, -0.0, 12.18], [-1.89, 3.15, 12.18], [-3.78, 4.23, 12.18], [-7.56, -4.23, 12.18], [-8.51, -0.0, 13.82], [-6.62, -3.15, 13.82], [-8.51, -2.07, 13.82], [-2.84, 2.07, 13.82], [-5.67, -0.0, 15.46], [-1.89, 3.15, 15.46], [-3.78, 4.23, 15.46], [-7.56, -4.23, 15.46], [-8.51, 0.0, 17.09], [-6.62, -3.15, 17.09], [-8.51, -2.07, 17.09], [-2.84, 2.07, 17.09], [-5.67, -0.0, 18.73], [-1.89, 3.15, 18.73], [-3.78, 4.23, 18.73], [-7.56, -4.23, 18.73], [-8.51, -0.0, 20.37], [-6.62, -3.15, 20.37], [-8.51, -2.07, 20.37], [-2.84, 2.07, 20.37], [-5.67, -0.0, 22.01], [-1.89, 3.15, 22.01], [-3.78, 4.23, 22.01], [-7.56, -4.23, 22.01], [-8.51, 0.0, 23.64], [-6.62, -3.15, 23.64], [-8.51, -2.07, 23.64], [-2.84, 2.07, 23.64], [-5.69, 0.05, 25.34], [-1.9, 3.16, 25.27], [-3.76, 4.23, 25.2], [-7.6, -4.25, 25.25], [-8.55, 0.12, 26.73], [-6.63, -3.24, 26.84], [-8.37, -2.02, 26.84], [-2.8, 2.25, 27.05], [-6.27, -0.22, 28.31], [-9.5, -2.65, 28.6], [-3.99, 3.02, 30.05], [-7.16, -4.78, 28.36], [-2.83, -0.01, 7.48], [-4.73, 3.14, 7.42], [-2.65, -2.1, 7.28], [-8.69, 2.08, 7.29], [-3.78, 6.3, 9.08], [-7.56, 3.15, 8.82], [-5.63, -2.06, 8.96], [-5.72, 2.05, 8.97], [-2.83, -0.0, 10.57], [-4.73, 3.15, 10.57], [-2.83, -2.09, 10.54], [-8.51, 2.08, 10.54], [-0.0, -0.0, 12.18], [-3.78, -3.15, 12.18], [-5.67, -2.07, 12.18], [-5.67, 2.07, 12.18], [-2.84, -0.0, 13.82], [-4.73, 3.15, 13.82], [-2.84, -2.07, 13.82], [-8.51, 2.07, 13.82], [-0.0, -0.0, 15.46], [-3.78, -3.15, 15.46], [-5.67, -2.07, 15.46], [-5.67, 2.07, 15.46], [-2.84, -0.0, 17.09], [-4.73, 3.15, 17.09], [-2.84, -2.07, 17.09], [-8.51, 2.07, 17.09], [-0.0, -0.0, 18.73], [-3.78, -3.15, 18.73], [-5.67, -2.07, 18.73], [-5.67, 2.07, 18.73], [-2.84, -0.0, 20.37], [-4.73, 3.15, 20.37], [-2.84, -2.07, 20.37], [-8.51, 2.07, 20.37], [-0.0, -0.0, 22.01], [-3.78, -3.15, 22.01], [-5.67, -2.07, 22.01], [-5.67, 2.07, 22.01], [-2.84, -0.0, 23.64], [-4.73, 3.15, 23.64], [-2.84, -2.07, 23.64], [-8.51, 2.07, 23.64], [-3.78, 6.29, 25.17], [-3.77, -3.12, 25.28], [-5.68, -2.05, 25.29], [-5.65, 2.15, 25.37], [-2.77, 0.17, 26.89], [-4.72, 3.3, 26.98], [-2.89, -1.92, 26.87], [-8.48, 2.25, 27.0], [-3.78, 5.66, 28.05], [-3.91, -2.66, 28.62], [-6.18, -2.36, 28.92], [-5.73, 1.88, 28.4], [-6.3, 2.09, 42.32], [-8.19, 0.06, 43.12], [-6.29, -0.62, 40.86], [-8.19, -2.83, 40.72], [-6.29, 2.45, 38.79], [-8.18, 0.3, 38.83], [-6.29, -0.68, 36.85], [-8.18, -2.83, 36.85], [-6.34, 2.45, 34.95], [-8.2, 0.29, 34.88], [-6.31, -0.66, 32.92], [-8.09, -2.9, 32.83], [-6.83, -3.91, 29.99], [-8.28, 0.29, 30.73], [-6.3, -4.21, 42.32], [-0.62, 0.06, 43.12], [-10.07, -0.62, 40.86], [-4.4, 3.48, 40.72], [-6.29, -3.85, 38.79], [-0.62, 0.3, 38.83], [-10.08, -0.68, 36.85], [-4.4, 3.47, 36.85], [-6.28, -3.83, 34.92], [-0.59, 0.29, 34.89], [-10.06, -0.74, 32.92], [-4.42, 3.37, 33.05], [-2.57, 2.21, 31.18], [-0.74, -0.09, 30.89], [-2.51, 2.09, 42.32], [-4.4, 0.06, 43.12], [-2.51, -0.62, 40.86], [-4.4, -2.83, 40.72], [-2.51, 2.45, 38.79], [-4.4, 0.3, 38.83], [-2.51, -0.68, 36.85], [-4.4, -2.83, 36.85], [-2.47, 2.45, 34.9], [-4.42, 0.31, 34.9], [-2.53, -0.78, 33.04], [-4.44, -2.96, 32.81], [-5.77, 2.3, 30.29], [-4.33, -0.12, 30.85]], "relaxed_positions_A": [[-8.51, -0.01, 7.48], [-6.62, -3.17, 7.42], [-8.33, -2.1, 7.28], [-3.02, 2.08, 7.29], [-5.67, -0.01, 9.08], [-1.89, 3.15, 8.82], [-3.73, 4.24, 8.96], [-7.61, -4.26, 8.97], [-8.51, -0.0, 10.57], [-6.62, -3.16, 10.57], [-8.51, -2.09, 10.54], [-2.84, 2.08, 10.54], [-5.67, 0.0, 12.18], [-1.89, 3.15, 12.18], [-3.78, 4.23, 12.18], [-7.56, -4.23, 12.18], [-8.51, 0.0, 13.82], [-6.62, -3.15, 13.82], [-8.51, -2.07, 13.82], [-2.84, 2.07, 13.82], [-5.67, 0.0, 15.46], [-1.89, 3.15, 15.46], [-3.78, 4.23, 15.46], [-7.56, -4.23, 15.46], [-8.51, 0.0, 17.09], [-6.62, -3.15, 17.09], [-8.51, -2.07, 17.09], [-2.84, 2.07, 17.09], [-5.67, 0.0, 18.73], [-1.89, 3.15, 18.73], [-3.78, 4.23, 18.73], [-7.56, -4.23, 18.73], [-8.51, 0.0, 20.37], [-6.62, -3.15, 20.37], [-8.51, -2.07, 20.37], [-2.84, 2.07, 20.37], [-5.67, 0.0, 22.01], [-1.89, 3.15, 22.01], [-3.78, 4.23, 22.01], [-7.56, -4.23, 22.01], [-8.51, 0.0, 23.64], [-6.62, -3.15, 23.64], [-8.51, -2.07, 23.64], [-2.84, 2.07, 23.64], [-5.69, 0.05, 25.33], [-1.9, 3.16, 25.29], [-3.77, 4.23, 25.2], [-7.59, -4.24, 25.23], [-8.58, 0.11, 26.75], [-6.65, -3.22, 26.85], [-8.4, -2.02, 26.84], [-2.79, 2.23, 27.05], [-6.25, -0.22, 28.31], [-9.54, -2.64, 28.62], [-3.93, 2.96, 30.03], [-7.19, -4.75, 28.35], [-2.83, -0.01, 7.48], [-4.73, 3.14, 7.42], [-2.65, -2.1, 7.28], [-8.69, 2.08, 7.29], [-3.78, 6.3, 9.08], [-7.56, 3.15, 8.82], [-5.63, -2.06, 8.96], [-5.72, 2.05, 8.97], [-2.83, -0.0, 10.57], [-4.73, 3.15, 10.57], [-2.83, -2.09, 10.54], [-8.51, 2.08, 10.54], [0.0, 0.0, 12.18], [-3.78, -3.15, 12.18], [-5.67, -2.07, 12.18], [-5.67, 2.07, 12.18], [-2.84, 0.0, 13.82], [-4.73, 3.15, 13.82], [-2.84, -2.07, 13.82], [-8.51, 2.07, 13.82], [0.0, 0.0, 15.46], [-3.78, -3.15, 15.46], [-5.67, -2.07, 15.46], [-5.67, 2.07, 15.46], [-2.84, 0.0, 17.09], [-4.73, 3.15, 17.09], [-2.84, -2.07, 17.09], [-8.51, 2.07, 17.09], [0.0, 0.0, 18.73], [-3.78, -3.15, 18.73], [-5.67, -2.07, 18.73], [-5.67, 2.07, 18.73], [-2.84, 0.0, 20.37], [-4.73, 3.15, 20.37], [-2.84, -2.07, 20.37], [-8.51, 2.07, 20.37], [0.0, 0.0, 22.01], [-3.78, -3.15, 22.01], [-5.67, -2.07, 22.01], [-5.67, 2.07, 22.01], [-2.84, 0.0, 23.64], [-4.73, 3.15, 23.64], [-2.84, -2.07, 23.64], [-8.51, 2.07, 23.64], [-3.78, 6.3, 25.15], [-3.77, -3.11, 25.29], [-5.68, -2.04, 25.28], [-5.65, 2.14, 25.36], [-2.77, 0.16, 26.89], [-4.71, 3.29, 26.98], [-2.89, -1.92, 26.89], [-8.49, 2.24, 26.99], [-3.79, 5.68, 28.02], [-3.92, -2.74, 28.62], [-6.19, -2.35, 28.91], [-5.75, 1.9, 28.39], [-6.3, 2.03, 42.39], [-8.19, -0.01, 43.2], [-6.29, -0.69, 40.94], [-8.19, -2.89, 40.8], [-6.29, 2.39, 38.86], [-8.19, 0.24, 38.9], [-6.29, -0.74, 36.93], [-8.18, -2.89, 36.93], [-6.34, 2.4, 34.99], [-8.2, 0.24, 34.94], [-6.32, -0.66, 32.95], [-8.11, -2.93, 32.89], [-6.81, -3.92, 30.0], [-8.27, 0.29, 30.74], [-6.3, -4.28, 42.39], [-0.62, -0.01, 43.2], [-10.07, -0.69, 40.94], [-4.4, 3.42, 40.8], [-6.29, -3.92, 38.86], [-0.62, 0.24, 38.9], [-10.08, -0.74, 36.93], [-4.4, 3.41, 36.93], [-6.27, -3.88, 34.97], [-0.57, 0.25, 34.96], [-10.06, -0.73, 32.93], [-4.42, 3.37, 33.09], [-2.55, 2.19, 31.24], [-0.78, -0.09, 30.91], [-2.52, 2.03, 42.39], [-4.4, -0.01, 43.2], [-2.51, -0.69, 40.94], [-4.4, -2.89, 40.8], [-2.51, 2.39, 38.86], [-4.4, 0.24, 38.9], [-2.51, -0.74, 36.93], [-4.4, -2.89, 36.93], [-2.48, 2.4, 34.95], [-4.43, 0.26, 34.98], [-2.54, -0.77, 33.1], [-4.42, -2.97, 32.88], [-5.74, 2.29, 30.29], [-4.34, -0.14, 30.92]], "largest_force_eV_per_A": 0.025}, "notes_on_the_results": {"warnings": ["The Fermi level has reached r²SCAN's own conduction band, whose carriers hold it back, so the barriers are less sure. The edges are read just behind the relaxed atoms.", "A negative barrier's size isn't reliable, since the edges were corrected after the charge had settled, and the k-mesh misses the band's extremum. It means that there is little or no barrier, and that the other is about the gap.", "The joined cell has rearranged, moving an atom of O in AgInO₂ by 1.9 Å, and another search could end elsewhere.", "The crystals have begun to react or mix, and the values include that. These atoms have lost at least half of their shortest bonds to their own crystal, and are bonded to the other: 1 O of AgInO₂ (from Ag to Zr) and 1 Ag of AgInO₂ (from O to Te)."]}, "run_times": ["structure search with the learned potential PET-MAD and D3 (154 atoms): 295 s on 16 vCPUs (AMD EPYC).", "r²SCAN+rVV10 potentials and edges of a bulk crystal in our DFT code (4 atoms): 7 s on 16 vCPUs (Intel Xeon).", "HSE06 band edges of a bulk crystal in our DFT code (4 atoms): 6 s on 16 vCPUs (AMD EPYC).", "r²SCAN+rVV10 relaxation of a slab in our DFT code, 3 runs (42 to 154 atoms): 58 to 731 s each on 16 vCPUs (AMD EPYC, Intel Xeon).", "r²SCAN+rVV10 single point of a slab in our DFT code (154 atoms): 315 s on 60 vCPUs (Intel Xeon).", "r²SCAN+rVV10 single point of a slab in our DFT code, 2 runs (42 to 112 atoms): 41 to 167 s each on 16 vCPUs (AMD EPYC)."]}